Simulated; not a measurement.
{"material": "P6₃/mmc MoTe₂(0001) on P2₁ Te₂O₅(100)", "family": "junctions of semiconductors and insulators", "design": {"substrate": "Te2O5", "film": "MoTe2", "fit": 1}, "method": "One abrupt interface between two stoichiometric slabs in vacuum, at 0 K, with the film strained to the substrate. Indices are on the axes of each space group's standard setting. Each crystal was relaxed beforehand in r²SCAN+rVV10 in VASP. The learned potential PET-MAD ranked its faces and endings, and with D3 chose the arrangement, and but for magnetic metals and some other magnets set the film's thinning and inner displacements and each slab's far face, which DFT holds as they are. r²SCAN+rVV10 in our DFT code (PAW, 480 eV, dipole correction) relaxed up to 6 Å on each side of the interface, and the same atoms of each slab alone, for up to three pairs of endings. The values are those of the pair with the highest work of separation less the cost of its two cuts, which is the potential's less what the bare slabs gain in DFT. Band edges are those of the unstrained bulk crystals in HSE06, plus any spin–orbit shift from r²SCAN in VASP, lined up by the atoms' potentials in each slab's middle, and followed to the interface along any field there.", "check_against_measurements": {"summary": "The valence offsets were compared with published measurements on 103 pairs, whatever face was measured, and the conduction offsets on 40, many of them derived from measured gaps. They were 0.91 and 0.93 eV off (root mean square). Half of the valence offsets were within 0.38 eV, but 19 missed by over 1 eV, and the worst by 3.9 eV. Sorted afterwards, those with a face that is said to be made neutral by a partly filled plane, or with a warning of a field, did no better than predicting no change, and those with a gap of over 6 eV were about 1.2 eV off. The work and the dipole are unchecked. About a fifth of the library was added after this comparison: most of its magnets, ordered alloys and semimetals, every crystal of over 24 atoms, and those with Pr, Nd or a noble gas.", "properties": {"valence offset": {"bar": "missed, with a mean error in a change of 0.92 eV, against a bar of 0.35 and 1.76 for predicting no change", "least_change_taken_as_resolved": "0.95 eV"}, "conduction offset": {"bar": "missed, with a mean error in a change of 0.70 eV, against a bar of 0.35 and 1.42 for predicting no change", "least_change_taken_as_resolved": "0.95 eV"}}}, "warnings": ["Nothing tests how far the two crystals would react in time, or whether this interface could be grown. Other faces, endings or oxygen contents can give very different values."], "substrate": {"formula": "Te2O5", "space_group": "P2_1", "lattice_lengths_A": [5.371, 4.681, 7.903], "face": "(100)", "cells_in_the_ending": 1, "outer_planes_before_relaxing": "O, O at 1.0 Å, Te at 1.4 Å, TeO₂ at 2.0 Å", "on_the_relaxed_bare_face": "each element's outermost atom lies at a depth of 0.0 Å for O and 1.7 Å for Te", "hse06_gap_eV": 3.33, "r2scan_rvv10_gap_without_spin_orbit_coupling_eV": 2.56, "spin_orbit_coupling_included": true, "bare_ionisation_energy_eV": 9.52, "bare_electron_affinity_eV": 6.18}, "film": {"formula": "MoTe2", "space_group": "P6_3/mmc", "lattice_lengths_A": [3.546, 3.546, 14.239], "face": "(0001)", "cells_in_the_ending": 1, "outer_planes_before_relaxing": "Te, Mo at 1.8 Å", "on_the_relaxed_bare_face": "each element's outermost atom lies at a depth of 0.0 Å for Te and 1.8 Å for Mo", "note": "The lattice lengths are the unstrained crystal's, and the bare levels the strained film's.", "hse06_gap_eV": 1.21, "r2scan_rvv10_gap_without_spin_orbit_coupling_eV": 0.9, "spin_orbit_coupling_included": true, "bare_ionisation_energy_eV": 5.08, "bare_electron_affinity_eV": 3.87}, "fit": "7 cells of MoTe₂(0001) on 2 of Te₂O₅(100), with [1-540] along [011], in 74.0 Å² and 196 atoms; the film is strained by −0.2% and −2.7% in the plane and +1.3% along its normal", "values": {"valence_offset_eV": 1.82, "conduction_offset_eV": -0.31, "work_of_separation_J_per_m2": 0.47, "shortest_distance_across_A": 1.88, "interface_dipole_eV": -2.62, "alignment": "straddling (type I), with the lower conduction edge in MoTe₂ and the higher valence edge in MoTe₂"}, "standard_errors": {}, "definitions": {"valence_offset_eV": "The film's valence edge less the substrate's.", "conduction_offset_eV": "The film's conduction edge less the substrate's.", "work_of_separation_J_per_m2": "The energy to part the interface into two relaxed slabs, with the film still strained.", "shortest_distance_across_A": "The shortest distance between an atom of the substrate and one of the film.", "interface_dipole_eV": "How far joining raises the film's levels against the substrate's, from where a common vacuum level puts them."}, "search": ["the learned potential PET-MAD, with D3's dispersion, relaxed 64 placings of 2 pairs of endings, and has a work of separation of 0.49 J/m² for this one", "Te₂O₅ ends, before relaxing and in one cell of its face, in O, O at 1.0 Å, Te at 1.4 Å, TeO₂ at 2.0 Å", "MoTe₂ ends, before relaxing and in one cell of its face, in Te, Mo at 1.8 Å"], "other_endings": ["in the same DFT with Te₂O₅ ending in O, O at 0.6 Å, Te at 1.1 Å, TeO₂ at 1.7 Å, which ranks 0.04 J/m² behind: valence offset +2.00 eV, conduction offset −0.12 eV, dipole −2.44 eV and work of separation 0.44 J/m², with a bare ionisation energy of 9.52 eV for Te₂O₅ and Te–O nearest across (its joined cell's furthest atom, of O, moved 0.94 Å; less sure, for a rearranged bare slab)"], "bonding": "shortest distance across 1.88 Å (Te–O, the film's atom first); contacts within 1.17 times their covalent radii and 0.7 Å of both atoms' shortest: Te–O 1.4 per nm² at 1.88 Å", "structure": {"cell_A": [[4.681, 7.903, 0.0], [-4.681, 7.903, 0.0], [0.0, 0.0, 64.0]], "symbols": "O O Te O Te O O O O Te O Te O O O O Te O Te O O O O Te O Te O O O O Te O Te O O O O Te O Te O O O O Te O Te O O O O Te O Te O O O O Te O Te O O O O Te O Te O O O O Te O Te O O O O Te O Te O O O O Te O Te O O O O Te O Te O O O O Te O Te O O O O Te O Te O O Te Mo Te Te Mo Te Te Mo Te Te Mo Te Te Mo Te Te Mo Te Te Mo Te Te Mo Te Te Mo Te Te Mo Te Te Mo Te Te Mo Te Te Mo Te Te Mo Te Te Mo Te Te Mo Te Te Mo Te Te Mo Te Te Mo Te Te Mo Te Te Mo Te Te Mo Te Te Mo Te Te Mo Te Te Mo Te Te Mo Te Te Mo Te Te Mo Te", "substrate_atoms": 112, "positions_from_the_learned_potential_A": [[2.3, 4.75, 7.7], [0.81, 2.86, 8.97], [1.85, 4.41, 9.39], [2.75, 6.08, 9.94], [-0.06, 1.36, 10.0], [-3.09, 8.37, 10.1], [-1.65, 11.31, 10.53], [0.62, 5.0, 10.81], [-0.77, 8.0, 11.53], [2.28, 7.05, 11.53], [0.46, 2.38, 11.58], [-0.51, 11.85, 12.09], [-1.38, 13.43, 12.55], [-1.6, 10.68, 13.17], [0.76, 4.25, 13.49], [-3.7, 9.38, 14.17], [-2.85, 10.98, 14.61], [-1.9, 12.56, 15.11], [0.01, 7.88, 15.2], [1.65, 6.99, 15.28], [-1.62, 9.97, 15.75], [0.72, 3.55, 16.14], [-0.69, 14.43, 16.61], [2.35, 5.64, 16.7], [0.44, 0.96, 16.78], [-0.5, 10.45, 17.28], [-1.36, 12.04, 17.72], [-1.63, 9.31, 18.35], [0.71, 2.81, 18.73], [-3.7, 7.98, 19.36], [-2.85, 9.57, 19.79], [-1.9, 11.16, 20.3], [0.01, 6.48, 20.38], [1.65, 5.59, 20.46], [-1.62, 8.57, 20.94], [0.72, 2.15, 21.32], [-0.69, 13.03, 21.8], [2.35, 4.24, 21.88], [0.44, 7.46, 21.96], [-0.5, 9.05, 22.47], [-1.36, 10.64, 22.91], [-1.6, 7.9, 23.62], [0.7, 1.43, 23.95], [0.92, 6.62, 24.56], [-2.9, 8.16, 25.02], [-1.93, 9.73, 25.55], [-0.09, 5.1, 25.55], [1.52, 4.12, 25.59], [2.98, 7.15, 26.21], [-4.02, 8.64, 26.63], [-0.87, 11.7, 27.08], [-2.49, 10.75, 27.09], [0.39, 6.06, 27.17], [4.1, 7.65, 27.8], [-1.48, 9.24, 28.16], [0.37, 7.59, 29.22], [-2.39, 4.75, 7.7], [0.81, 10.76, 8.97], [1.85, 12.31, 9.39], [-1.94, 6.08, 9.94], [-0.06, 9.27, 10.0], [1.59, 8.37, 10.1], [-1.65, 3.4, 10.53], [0.62, 12.9, 10.81], [3.91, 8.0, 11.53], [-2.4, 7.05, 11.53], [0.46, 10.28, 11.58], [-0.51, 3.95, 12.09], [-1.38, 5.52, 12.55], [-1.6, 2.78, 13.17], [0.76, 12.16, 13.49], [0.98, 9.38, 14.17], [1.84, 10.98, 14.61], [-1.9, 4.66, 15.11], [0.01, 15.79, 15.2], [-3.03, 6.99, 15.28], [3.06, 9.97, 15.75], [0.72, 11.45, 16.14], [-0.69, 6.53, 16.61], [-2.33, 5.64, 16.7], [0.44, 8.87, 16.78], [-0.5, 2.55, 17.28], [-1.36, 4.14, 17.72], [3.05, 9.31, 18.35], [0.71, 10.71, 18.73], [0.98, 7.98, 19.36], [1.84, 9.57, 19.79], [-1.9, 3.25, 20.3], [0.01, 14.38, 20.38], [-3.03, 5.59, 20.46], [3.06, 8.57, 20.94], [0.72, 10.05, 21.32], [-0.69, 5.13, 21.8], [-2.33, 4.24, 21.88], [-4.24, 7.46, 21.96], [-0.5, 1.14, 22.47], [-1.36, 2.74, 22.91], [3.1, 7.84, 23.55], [0.76, 9.34, 23.89], [-3.72, 6.56, 24.54], [1.88, 8.18, 24.96], [2.84, 9.75, 25.51], [-0.06, 12.97, 25.6], [1.51, 11.93, 25.48], [-1.71, 7.12, 26.27], [0.72, 8.77, 26.5], [-0.81, 3.85, 27.02], [2.26, 10.76, 27.06], [0.5, 13.87, 27.16], [-0.44, 7.77, 27.6], [3.21, 9.37, 28.17], [-3.75, 8.26, 29.52], [-1.87, 8.01, 56.3], [-3.86, 8.38, 54.49], [-1.87, 8.01, 52.68], [-3.84, 8.38, 49.18], [-1.84, 8.01, 47.36], [-3.84, 8.38, 45.55], [-1.85, 8.01, 41.97], [-3.85, 8.38, 40.15], [-1.85, 8.01, 38.34], [-3.82, 8.38, 34.78], [-1.76, 7.98, 33.02], [-3.82, 8.34, 31.38], [0.14, 2.37, 56.3], [2.82, 10.64, 54.49], [0.14, 2.37, 52.68], [2.84, 10.64, 49.18], [0.16, 2.36, 47.36], [2.85, 10.64, 45.55], [0.16, 2.36, 41.97], [2.84, 10.64, 40.15], [0.16, 2.36, 38.34], [2.86, 10.62, 34.84], [0.15, 2.42, 33.0], [2.84, 10.64, 31.18], [-1.2, 11.4, 56.3], [1.48, 3.87, 54.49], [-1.2, 11.4, 52.68], [1.51, 3.86, 49.18], [-1.17, 11.4, 47.36], [1.51, 3.86, 45.55], [-1.18, 11.4, 41.97], [1.5, 3.86, 40.15], [-1.18, 11.39, 38.34], [1.51, 3.86, 34.84], [-1.17, 11.39, 33.04], [1.54, 3.86, 31.17], [0.81, 5.75, 56.3], [-1.19, 6.12, 54.49], [0.81, 5.75, 52.68], [-1.17, 6.12, 49.18], [0.83, 5.75, 47.36], [-1.17, 6.12, 45.55], [0.83, 5.75, 41.97], [-1.17, 6.12, 40.15], [0.83, 5.75, 38.34], [-1.14, 6.09, 34.83], [0.85, 5.73, 33.01], [-1.16, 6.07, 31.21], [-0.53, 14.78, 56.3], [2.15, 7.25, 54.49], [-0.53, 14.78, 52.68], [2.17, 7.25, 49.18], [-0.51, 14.78, 47.36], [2.18, 7.25, 45.55], [-0.51, 14.78, 41.97], [2.17, 7.25, 40.15], [-0.51, 14.78, 38.34], [2.17, 7.23, 34.83], [-0.53, 14.72, 33.04], [2.2, 7.24, 31.21], [1.48, 9.14, 56.3], [-0.52, 9.51, 54.49], [1.48, 9.14, 52.68], [-0.5, 9.51, 49.18], [1.5, 9.14, 47.36], [-0.5, 9.51, 45.55], [1.5, 9.14, 41.97], [-0.5, 9.51, 40.15], [1.5, 9.14, 38.34], [-0.47, 9.5, 34.84], [1.52, 9.14, 33.02], [-0.47, 9.52, 31.22], [-2.54, 4.62, 56.3], [0.15, 12.9, 54.49], [-2.54, 4.62, 52.68], [0.17, 12.9, 49.18], [-2.51, 4.62, 47.36], [0.17, 12.9, 45.55], [-2.52, 4.62, 41.97], [0.17, 12.9, 40.15], [-2.52, 4.62, 38.34], [0.18, 12.87, 34.87], [-2.52, 4.6, 33.04], [0.17, 12.86, 31.2]], "relaxed_positions_A": [[2.3, 4.75, 7.7], [0.81, 2.86, 8.97], [1.85, 4.41, 9.39], [2.75, 6.08, 9.94], [-0.06, 1.36, 10.0], [-3.09, 8.37, 10.1], [-1.65, 11.31, 10.53], [0.62, 5.0, 10.81], [-0.77, 8.0, 11.53], [2.28, 7.05, 11.53], [0.46, 2.38, 11.58], [-0.51, 11.85, 12.09], [-1.38, 13.43, 12.55], [-1.6, 10.68, 13.17], [0.76, 4.25, 13.49], [-3.7, 9.38, 14.17], [-2.85, 10.98, 14.61], [-1.9, 12.56, 15.11], [0.01, 7.88, 15.2], [1.65, 6.99, 15.28], [-1.62, 9.97, 15.75], [0.72, 3.55, 16.14], [-0.69, 14.43, 16.61], [2.35, 5.64, 16.7], [0.44, 0.96, 16.78], [-0.5, 10.45, 17.28], [-1.36, 12.04, 17.72], [-1.63, 9.31, 18.35], [0.71, 2.81, 18.73], [-3.7, 7.98, 19.36], [-2.85, 9.57, 19.79], [-1.9, 11.16, 20.3], [0.01, 6.48, 20.38], [1.65, 5.59, 20.46], [-1.62, 8.57, 20.94], [0.72, 2.15, 21.32], [-0.69, 13.03, 21.8], [2.35, 4.24, 21.88], [0.44, 7.46, 21.96], [-0.5, 9.05, 22.47], [-1.36, 10.64, 22.91], [-1.63, 7.92, 23.58], [0.68, 1.42, 23.94], [0.94, 6.62, 24.55], [-2.9, 8.17, 25.01], [-1.94, 9.74, 25.51], [-0.06, 5.1, 25.53], [1.55, 4.15, 25.58], [3.0, 7.18, 26.19], [-3.99, 8.63, 26.62], [-0.82, 11.67, 27.04], [-2.46, 10.76, 27.06], [0.39, 6.06, 27.14], [4.12, 7.67, 27.8], [-1.47, 9.25, 28.09], [0.32, 7.59, 29.21], [-2.39, 4.75, 7.7], [0.81, 10.76, 8.97], [1.85, 12.31, 9.39], [-1.94, 6.08, 9.94], [-0.06, 9.27, 10.0], [1.59, 8.37, 10.1], [-1.65, 3.4, 10.53], [0.62, 12.9, 10.81], [3.91, 8.0, 11.53], [-2.4, 7.05, 11.53], [0.46, 10.28, 11.58], [-0.51, 3.95, 12.09], [-1.38, 5.52, 12.55], [-1.6, 2.78, 13.17], [0.76, 12.16, 13.49], [0.98, 9.38, 14.17], [1.84, 10.98, 14.61], [-1.9, 4.66, 15.11], [0.01, 15.79, 15.2], [-3.03, 6.99, 15.28], [3.06, 9.97, 15.75], [0.72, 11.45, 16.14], [-0.69, 6.53, 16.61], [-2.33, 5.64, 16.7], [0.44, 8.87, 16.78], [-0.5, 2.55, 17.28], [-1.36, 4.14, 17.72], [3.05, 9.31, 18.35], [0.71, 10.71, 18.73], [0.98, 7.98, 19.36], [1.84, 9.57, 19.79], [-1.9, 3.25, 20.3], [0.01, 14.38, 20.38], [-3.03, 5.59, 20.46], [3.06, 8.57, 20.94], [0.72, 10.05, 21.32], [-0.69, 5.13, 21.8], [-2.33, 4.24, 21.88], [-4.24, 7.46, 21.96], [-0.5, 1.14, 22.47], [-1.36, 2.74, 22.91], [3.08, 7.86, 23.52], [0.74, 9.32, 23.9], [-3.71, 6.58, 24.53], [1.88, 8.18, 24.96], [2.82, 9.76, 25.48], [-0.03, 12.99, 25.6], [1.55, 11.98, 25.47], [-1.69, 7.14, 26.22], [0.73, 8.75, 26.49], [-0.77, 3.83, 26.96], [2.29, 10.78, 27.03], [0.51, 13.88, 27.16], [-0.44, 7.76, 27.58], [3.24, 9.38, 28.1], [-3.75, 8.28, 29.5], [-1.88, 8.01, 56.28], [-3.88, 8.38, 54.47], [-1.88, 8.01, 52.66], [-3.86, 8.38, 49.16], [-1.86, 8.01, 47.35], [-3.86, 8.38, 45.53], [-1.86, 8.01, 41.95], [-3.86, 8.38, 40.14], [-1.86, 8.01, 38.32], [-3.83, 8.39, 34.71], [-1.74, 7.98, 32.97], [-3.83, 8.35, 31.38], [0.12, 2.37, 56.28], [2.81, 10.64, 54.47], [0.12, 2.37, 52.66], [2.83, 10.64, 49.16], [0.15, 2.36, 47.35], [2.83, 10.64, 45.53], [0.14, 2.36, 41.95], [2.82, 10.64, 40.14], [0.14, 2.36, 38.32], [2.84, 10.64, 34.82], [0.13, 2.45, 32.96], [2.81, 10.67, 31.15], [-1.21, 11.4, 56.28], [1.47, 3.86, 54.47], [-1.22, 11.4, 52.66], [1.49, 3.86, 49.16], [-1.19, 11.39, 47.35], [1.49, 3.86, 45.53], [-1.19, 11.4, 41.95], [1.49, 3.86, 40.14], [-1.2, 11.39, 38.32], [1.5, 3.88, 34.81], [-1.19, 11.4, 33.0], [1.52, 3.88, 31.13], [0.79, 5.75, 56.28], [-1.21, 6.12, 54.47], [0.79, 5.75, 52.66], [-1.18, 6.12, 49.16], [0.82, 5.75, 47.35], [-1.18, 6.12, 45.53], [0.81, 5.75, 41.95], [-1.19, 6.12, 40.14], [0.81, 5.75, 38.32], [-1.16, 6.1, 34.81], [0.82, 5.74, 32.96], [-1.19, 6.06, 31.16], [-0.55, 14.78, 56.28], [2.14, 7.25, 54.47], [-0.55, 14.78, 52.66], [2.16, 7.25, 49.16], [-0.52, 14.78, 47.35], [2.16, 7.25, 45.53], [-0.53, 14.78, 41.95], [2.16, 7.25, 40.14], [-0.53, 14.78, 38.32], [2.15, 7.24, 34.81], [-0.57, 14.7, 33.0], [2.17, 7.25, 31.17], [1.46, 9.14, 56.28], [-0.54, 9.51, 54.47], [1.46, 9.14, 52.66], [-0.52, 9.51, 49.16], [1.48, 9.14, 47.35], [-0.51, 9.51, 45.53], [1.48, 9.14, 41.95], [-0.52, 9.51, 40.14], [1.48, 9.14, 38.32], [-0.48, 9.51, 34.81], [1.51, 9.15, 32.98], [-0.47, 9.54, 31.17], [-2.55, 4.62, 56.28], [0.13, 12.9, 54.47], [-2.55, 4.62, 52.66], [0.15, 12.9, 49.16], [-2.53, 4.62, 47.35], [0.15, 12.89, 45.53], [-2.53, 4.62, 41.95], [0.15, 12.89, 40.14], [-2.53, 4.62, 38.32], [0.15, 12.87, 34.84], [-2.55, 4.61, 33.01], [0.15, 12.87, 31.16]], "largest_force_eV_per_A": 0.058}, "run_times": ["structure search with the learned potential PET-MAD and D3 (196 atoms): 537 s on 16 vCPUs (Intel Xeon).", "r²SCAN+rVV10 potentials and edges of a bulk crystal in our DFT code, 2 runs (6 to 14 atoms): 4 to 13 s each on 16 vCPUs (AMD EPYC).", "HSE06 band edges of a bulk crystal in our DFT code, 2 runs (6 to 14 atoms): 17 to 31 s each on 16 vCPUs (AMD EPYC, Intel Xeon).", "r²SCAN+rVV10 relaxation of a slab in our DFT code, 5 runs (84 to 196 atoms): 94 to 817 s each on 16 vCPUs (AMD EPYC).", "r²SCAN+rVV10 single point of a slab in our DFT code, 2 runs (196 atoms): 573 to 606 s each on 60 vCPUs (Intel Xeon).", "r²SCAN+rVV10 single point of a slab in our DFT code, 3 runs (84 to 112 atoms): 105 to 135 s each on 16 vCPUs (AMD EPYC)."]}